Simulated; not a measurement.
{"formula": "Cs2LiCuH4", "space_group": "Fddd", "property": "phonon spectrum", "method": {"name": "harmonic phonons by finite displacements in r²SCAN", "program": "Our DFT code for the forces and phonopy 4.13 for the interpolation, with our own scripts for the force constants and sums", "known_error": "In our tests of r²SCAN, 11 of 136 crystals with a measured structure had an imaginary mode, and in 7 crystals whose lowest mode was at 20i to 73i cm⁻¹, VASP's lay within 9 cm⁻¹ of it."}, "notes": ["The force constants are from frozen waves at 5 distinct wavevectors, on a superlattice that is at least 9 Å across.", "The LO–TO splitting is from Born charges and ε∞ found by perturbation theory in our DFT code with r²SCAN.", "The zone's boundary is listed only where a wave doubles the cell.", "The dispersion's lines are in the reciprocal axes of the conventional cell, and run from Γ up to the wave that doubles the primitive cell. A point with * is interpolated, which is least sure for the lowest branches, and can make a real mode imaginary. At ζ = 0 the longitudinal modes have their shift for that direction. On a superlattice under 10 Å across, a low mode with * can be off by half or more, as one was in our test of HfVGe.", "A negative frequency is an imaginary one.", "Wavevectors q are in the reciprocal axes of the conventional cell. After ≡ comes the shortest equivalent one.", "The remaining notes are on the crystal's structure and ground state.", "The gap in r²SCAN is typically 20 to 30% too narrow, by our tests."], "caution": "Some of these results are doubtful; see the notes after them.", "structure": {"origin_choice": 2, "cell": {"a": 4.782, "b": 12.098, "c": 21.98}, "sites": [["Cs", "16g", 0.125, 0.125, 0.298], ["Li", "8a", 0.125, 0.125, 0.125], ["Cu", "8b", 0.125, 0.125, 0.625], ["H", "32h", 0.0912, 0.2965, 0.8348]], "relaxed_in": "r²SCAN", "starting_structure": "a guess, made by putting other elements into another crystal's structure, and relaxing or resizing it with learned potentials"}, "values": {"has_imaginary_modes": true, "most_imaginary_frequency_cm-1": -21, "most_imaginary_at": "Γ", "highest_frequency_cm-1": 1357, "optical_frequencies_at_gamma_cm-1": [-21, 32, 36, 36, 50, 56, 59, 63, 67, 69, 73, 75, 90, 92, 94, 252, 253, 260, 261, 270, 271, 484, 485, 485, 488, 518, 547, 571, 593, 817, 818, 821, 823, 829, 847, 896, 897, 1240, 1240, 1244, 1262, 1296, 1299, 1348, 1352], "frequencies_at_zone_boundary_cm-1": {"q = (0, 0, 1)": [-14, -14, 22, 22, 34, 34, 36, 36, 58, 58, 66, 66, 69, 69, 92, 92, 101, 101, 253, 253, 261, 261, 271, 271, 484, 484, 486, 486, 550, 550, 584, 584, 817, 817, 826, 826, 844, 844, 897, 897, 1242, 1242, 1264, 1264, 1298, 1298, 1350, 1350], "q = (0, 1, 0)": [29, 29, 33, 33, 40, 40, 52, 52, 52, 52, 63, 63, 73, 73, 78, 78, 105, 105, 260, 260, 261, 261, 272, 272, 485, 485, 520, 520, 530, 530, 574, 574, 815, 815, 824, 824, 857, 857, 893, 893, 1234, 1234, 1268, 1268, 1307, 1307, 1346, 1346], "q = (1, 0, 0) ≡ (0, 1, 1)": [29, 29, 35, 35, 40, 40, 45, 45, 55, 55, 57, 57, 78, 78, 80, 80, 104, 104, 260, 260, 261, 261, 272, 272, 485, 485, 509, 509, 541, 541, 572, 572, 814, 814, 823, 823, 857, 857, 893, 893, 1232, 1232, 1268, 1268, 1307, 1307, 1346, 1346], "q = (1/2, 1/2, 1/2)": [33, 33, 35, 41, 44, 48, 50, 59, 61, 62, 67, 68, 75, 76, 86, 87, 170, 171, 243, 244, 262, 262, 338, 357, 454, 461, 486, 486, 487, 488, 549, 553, 820, 825, 826, 831, 859, 871, 911, 914, 1233, 1234, 1236, 1236, 1312, 1316, 1356, 1357]}, "dispersion_cm-1": {"(ζ, 0, 0)": {"ζ = 0": [-21, 0, 0, 0, 36, 36, 40, 50, 56, 59, 67, 69, 73, 75, 84, 90, 92, 94, 253, 253, 260, 261, 270, 271, 484, 485, 485, 488, 518, 547, 571, 593, 818, 821, 823, 829, 847, 896, 897, 931, 1240, 1240, 1244, 1262, 1299, 1330, 1348, 1352], "ζ = 1/2*": [30, 31, 36, 42, 44, 53, 54, 54, 59, 62, 68, 72, 73, 76, 86, 87, 170, 172, 243, 245, 262, 263, 334, 360, 453, 460, 486, 486, 486, 490, 548, 554, 818, 825, 828, 834, 855, 869, 910, 919, 1233, 1233, 1236, 1236, 1310, 1317, 1357, 1357], "ζ = 1": [29, 29, 35, 35, 40, 40, 45, 45, 55, 55, 57, 57, 78, 78, 80, 80, 104, 104, 260, 260, 261, 261, 272, 272, 485, 485, 509, 509, 541, 541, 572, 572, 814, 814, 823, 823, 857, 857, 893, 893, 1232, 1232, 1268, 1268, 1307, 1307, 1346, 1346]}, "(0, ζ, 0)": {"ζ = 0": [-21, 0, 0, 0, 32, 36, 38, 50, 56, 59, 63, 67, 69, 73, 75, 92, 94, 122, 252, 253, 260, 261, 271, 273, 485, 485, 488, 518, 520, 547, 571, 593, 817, 818, 821, 829, 847, 861, 896, 897, 1240, 1244, 1262, 1273, 1296, 1299, 1348, 1352], "ζ = 1/2*": [8, 20, 24, 33, 38, 40, 40, 51, 51, 57, 63, 65, 65, 77, 79, 86, 95, 118, 257, 257, 260, 261, 272, 273, 485, 485, 502, 521, 522, 541, 571, 585, 816, 818, 821, 835, 841, 861, 895, 895, 1236, 1246, 1254, 1273, 1302, 1305, 1347, 1350], "ζ = 1": [29, 29, 33, 33, 40, 40, 52, 52, 52, 52, 63, 63, 73, 73, 78, 78, 105, 105, 260, 260, 261, 261, 272, 272, 485, 485, 520, 520, 530, 530, 574, 574, 815, 815, 824, 824, 857, 857, 893, 893, 1234, 1234, 1268, 1268, 1307, 1307, 1346, 1346]}, "(0, 0, ζ)": {"ζ = 0": [-21, 0, 0, 0, 32, 36, 36, 50, 56, 59, 63, 67, 69, 73, 90, 92, 94, 105, 252, 253, 261, 261, 270, 271, 484, 485, 485, 488, 547, 558, 571, 593, 817, 818, 823, 829, 841, 847, 896, 897, 1240, 1244, 1262, 1267, 1296, 1299, 1348, 1352], "ζ = 1/2*": [-19, -6, 12, 19, 29, 35, 35, 47, 56, 59, 65, 66, 68, 72, 91, 92, 96, 104, 252, 253, 261, 261, 270, 271, 484, 485, 485, 488, 547, 554, 576, 590, 817, 817, 824, 828, 842, 846, 896, 897, 1241, 1244, 1263, 1266, 1297, 1299, 1349, 1352], "ζ = 1": [-14, -14, 22, 22, 34, 34, 36, 36, 58, 58, 66, 66, 69, 69, 92, 92, 101, 101, 253, 253, 261, 261, 271, 271, 484, 484, 486, 486, 550, 550, 584, 584, 817, 817, 826, 826, 844, 844, 897, 897, 1242, 1242, 1264, 1264, 1298, 1298, 1350, 1350]}}, "density_of_states": {"bin_width_cm-1": 100, "percent_of_modes": [34, 4, 10, 2, 9, 7, 0, 0, 14, 2, 0, 0, 8, 8], "percent_imaginary": 0.1}, "mean_frequency_cm-1": null, "zero_point_energy_meV_per_atom": null, "vibrational_entropy_J_per_K_mol_atoms": null, "isochoric_heat_capacity_J_per_K_mol_atoms": null}, "ground_state": {"method": "r²SCAN", "program": "our DFT code", "energy_above_hull_meV_per_atom": 0, "magnetic_order": "none"}, "notes_on_the_results": {"notes": ["There are imaginary modes at 2 of the 5 wavevectors that were calculated. The lowest calculated mode is 21i cm⁻¹ at Γ. It has 70% of its kinetic energy on Cs and 25% on Cu, and moves the atoms mostly along a. H moves furthest. So the crystal would probably distort at 0 K, unless zero-point motion prevents it. Heat can make such a structure stable, which harmonic phonons can't show.", "The optical frequencies at Γ are without the shift of the longitudinal modes, which takes none above the highest.", "The sums over the modes don't count as values, since they need every mode to be real. With every imaginary mode taken as a real one of the same size, the sums over the zone give a mean frequency of 500 cm⁻¹, a zero-point energy of 93.0 meV per atom, and at 298 K an entropy of 25.7 and a heat capacity of 16.0 J/(K·mol of atoms). The lowest gap in the spectrum runs from 172 to 243 cm⁻¹."]}, "run_times": {"this_property": ["Our DFT code, r²SCAN single point (16 atoms, 120 k-points): 25 s on 4 vCPUs (Intel Xeon).", "Our DFT code, r²SCAN single point, 59 runs: from 10 s (16 atoms, 120 k-points) to 47 s (32 atoms, 60 k-points) on 16 vCPUs (Intel Xeon), summing to 30 min.", "Our DFT code, r²SCAN DFPT permittivity and Born charges with their ground state (16 atoms, 48 k-points, further k-points of its own for the field's response): 19 s on 16 vCPUs (Intel Xeon).", "phonopy, phonon spectrum and thermal properties from given force constants (16 atoms): 6 s on 4 vCPUs (AMD EPYC).", "phonopy, phonon density of states from given force constants (16 atoms): 3 s on 4 vCPUs (AMD EPYC).", "phonopy, phonon dispersion from given force constants (16 atoms): 2 s on 4 vCPUs (AMD EPYC).", "Together these used 8.1 vCPU-hours."]}}